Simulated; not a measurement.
{"formula": "Ra2As6O11", "space_group": "P1", "property": "Bader charges", "method": {"name": "r²SCAN, with Bader's analysis of the density", "program": "our DFT code", "known_error": "In our tests on over 100 crystals, our DFT code's and VASP's mean charges of an element differed by 0.01 e in the median, and by about 0.3 e at most, in perchlorates, where our DFT code's match a calculation with all the electrons."}, "notes": ["Sites are numbered by element in the order of the structure's list, and are given only where an element's atoms differ by 0.05 e or more.", "A Bader charge is not an oxidation state: in a salt it's usually smaller, and in an alloy it also counts how the atoms share the space.", "Our own script averages the atoms' charges, and gives any maximum of the density on a bond between two like atoms of a non-metal or metalloid to those atoms.", "The values leave out spin–orbit coupling.", "The remaining notes are on the crystal's structure and ground state.", "Nearly all the compounds of Ra from which the hull is built are copies of like elements' compounds, so a missing competing phase is likelier than usual.", "The gap in r²SCAN is typically 20 to 30% too narrow, by our tests."], "structure": {"cell": {"a": 5.29, "b": 7.305, "c": 9.191, "alpha": 71.17, "beta": 87.13, "gamma": 83.71}, "sites": [["Ra", "1a", 0, 0, 0], ["Ra", "1a", 0.4625, 0.6145, 0.8572], ["As", "1a", 0.0327, 0.8855, 0.538], ["As", "1a", 0.4869, 0.7135, 0.3434], ["As", "1a", 0.4891, 0.1847, 0.2619], ["As", "1a", 0.505, 0.1652, 0.6968], ["As", "1a", 0.9591, 0.4397, 0.181], ["As", "1a", 0.9798, 0.4239, 0.6089], ["O", "1a", 0.0953, 0.9556, 0.6894], ["O", "1a", 0.2299, 0.282, 0.1297], ["O", "1a", 0.2359, 0.3262, 0.7438], ["O", "1a", 0.2341, 0.6963, 0.2459], ["O", "1a", 0.3541, 0.7749, 0.5113], ["O", "1a", 0.5201, 0.99, 0.8702], ["O", "1a", 0.5575, 0.9622, 0.2222], ["O", "1a", 0.7195, 0.3012, 0.1235], ["O", "1a", 0.7362, 0.3179, 0.7433], ["O", "1a", 0.9189, 0.6472, 0.6521], ["O", "1a", 0.9453, 0.6194, 0.0101]], "relaxed_in": "r²SCAN", "starting_structure": "a guess, made by putting other elements into another crystal's structure, with its cell estimated from like compounds, by learned potentials and a fit to DFT's volumes"}, "values": {"mean_charges_e": {"Ra": 1.72, "As": 1.73, "O": -1.26}, "charges_of_unlike_sites_e": {"As1": 1.71, "As2": 1.73, "As3": 1.75, "As4": 1.73, "As5": 1.73, "As6": 1.76}, "mean_basin_volumes_Å3": {"Ra": 27.9, "As": 18.4, "O": 15.3}}, "ground_state": {"method": "r²SCAN", "program": "our DFT code", "energy_above_hull_meV_per_atom": 0, "magnetic_order": "none"}, "run_times": {"this_property": ["Our DFT code, r²SCAN single point with Bader charges (19 atoms, 120 k-points): 46 s on 16 vCPUs (Intel Xeon)."]}}